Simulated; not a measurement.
{"step": "C–H → H in one of that atom's back bonds, in a cell of charge +1", "site": "a dangling bond on C, backed by three Si", "place": "0.8 Å into the 4H-SiC from interface 2, the C face, (000-1), of 4H-SiC under SiO₂", "stack": "SiO₂ on the polar faces of 4H-SiC", "series": ["H that leaves one passivated site, to end in a back bond (at H187, a dangling bond on C, backed by three Si) in a stack of SiO₂ on the polar faces of 4H-SiC, by the charge", "the step X–H → H in one of that atom's back bonds, in a cell of charge +1 (X is the site's own atom), at the dangling bonds in a stack of SiO₂ on the polar faces of 4H-SiC"], "model": "The clean cell has 282 atoms and is 11.1 × 11.1 Å in the plane. It repeats 15 Å of 4H-SiC and 11 Å of amorphous SiO₂, with no vacuum. In the plane the 4H-SiC has r²SCAN's lattice constant (a = 3.078 Å). The film is one small, fully bonded network of about 2.2 g/cm³, which stands in for the glass. Interface 1 has 11 Si–O bonds to the film, with one C adatom on three Si. Interface 2 has eight C–Si and three C–O bonds to the film. The cell is one of 48 networks that were annealed by switching bonds under a model of springs, with eight H atoms on chosen sorts of site. The learned potential PET-MAD relaxed the lowest, and r²SCAN chose among eight for a low energy, a clean gap, a small field in the channel and a usual density. The cell was aged until 47 anneals and pushes with PET-MAD proposed nothing that r²SCAN put 0.01 eV lower. r²SCAN then relaxed its atoms and its period. A real interface has many local structures, and this is only one.", "method": "Plane-wave PAW DFT, with waves that fade out about a cutoff of 510 eV and end at 561, the one k-point (¼, ¼, ¼) and 0.01 eV of Gaussian smearing. A model of springs sketched routes for this step, with its possible partners and the sides from which they meet. PET-MAD and another learned potential followed those, and proposed 3 routes. The meta-GGA r²SCAN took a single point at each one's top, and relaxed the ends of each, with all atoms free in a fixed lattice.", "no_result": "No barrier could be calculated, as no route that was tried had both two stable ends and a converged band.", "each_route_in_r²SCAN": ["Its end relaxed to the start's bonds, or most of the way.", "Its end relaxed to the start's bonds, or most of the way.", "Its end relaxed to the start's bonds, or most of the way."], "what_one_route's_ends_relaxed_to_in_r²SCAN": {"start": [{"atom": "H283", "bonds_angstrom": {"C2": 1.099}}, {"atom": "C2", "bonds_angstrom": {"H283": 1.099, "Si17": 1.861, "Si19": 1.876, "Si16": 1.878}, "bond_angles_degrees": [106.0, 108.6, 108.7, 108.7, 112.2, 112.3]}, {"atom": "Si17", "bonds_angstrom": {"C2": 1.861, "C13": 1.866, "C32": 1.88, "C3": 1.88}, "bond_angles_degrees": [108.8, 109.5, 109.5, 109.5, 109.6, 109.9]}], "end": [{"atom": "H283", "bonds_angstrom": {"C2": 1.099}}, {"atom": "C2", "bonds_angstrom": {"H283": 1.099, "Si17": 1.86, "Si19": 1.876, "Si16": 1.878}, "bond_angles_degrees": [106.1, 108.5, 108.7, 108.7, 112.2, 112.3]}, {"atom": "Si17", "bonds_angstrom": {"C2": 1.86, "C13": 1.866, "C32": 1.88, "C3": 1.88}, "bond_angles_degrees": [108.8, 109.5, 109.5, 109.5, 109.6, 109.9]}]}, "run_times": ["r²SCAN relaxation (282 atoms): 48 s on 16 vCPUs (AMD EPYC).", "r²SCAN single point with a search for lower states in the DFT code (282 atoms): 100 s on 16 vCPUs (AMD EPYC).", "sketches of the reaction's routes from a model of springs: 4 s on 2 vCPUs (AMD EPYC).", "searches for saddles and their ends with a learned potential, and not DFT (282 atoms): 7 s on one shared H100.", "search of the reaction's routes with the learned potential PET-MAD (282 atoms): 1,089 s on 16 vCPUs (AMD EPYC).", "r²SCAN single point, 3 runs (282 atoms): 69 to 99 s each on 16 vCPUs (AMD EPYC, Intel Xeon).", "r²SCAN relaxation of a reaction's end in the DFT code, 6 runs (282 atoms): 83 to 259 s each on 16 vCPUs (AMD EPYC, Intel Xeon)."]}